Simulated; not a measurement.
{"formula": "Fr2TcCl6", "space_group": "Fm-3m", "property": "magnetic ground state among collinear orders", "method": {"name": "r²SCAN+rVV10", "program": "dft", "known_error": "On insulators without a U in our tests, it told rightly whether a magnet has a net moment or is an antiferromagnet in 124 of 135, missed measured ordered moments by 0.4 μB on average, and gave an order to 9 of 22 that really have none."}, "notes": ["The moments are spins alone, and a site's is that within a sphere whose radius is about 0.4 of its atom's shortest bond. That holds only a third to three quarters of a 4d or 5d ion's spin.", "The values with spin–orbit coupling rest on a further run, with no atom moved and the spins started along c. All the others leave it out.", "Nearly all the compounds of Fr from which the hull is built are copies of like elements' compounds, so a missing competing phase is likelier than usual.", "Without a U, the gap in r²SCAN+rVV10 of a compound with moments on an open d shell can be several times too narrow."], "caution": "Some of these results are doubtful; see the notes after them.", "structure": {"cell": {"a": 10.322}, "sites": [["Fr", "8c", 0.25, 0.25, 0.25], ["Tc", "4a", 0, 0, 0], ["Cl", "24e", 0.2296, 0, 0]], "relaxed_in": "r²SCAN+rVV10", "starting_structure": "a guess, made by putting other elements into another crystal's structure, with its cell estimated from like compounds, by learned potentials and a fit to DFT's volumes"}, "values": {"magnetic_order": "antiferromagnetic", "kind_of_order_is_decided_in_this_method": true, "net_moment_μB_per_formula_unit": 0.0, "site_moments_μB": {"Tc": [2.07, -2.07], "Cl": [0.05, -0.05]}, "with_spin_orbit": {"sizes_of_spin_moments_μB": {"Tc": 2.06}}, "without_it_on_the_same_k_points": {"sizes_of_spin_moments_μB": {"Tc": 2.07}}, "list_of_orders": [{"order": "the ground state's order (spins opposed in 2/3 of the Tc–Tc pairs at 7.30 Å)", "energy_meV_per_magnetic_atom": -4.4}, {"order": "spins opposed in half of the Tc–Tc pairs at 7.30 Å", "energy_meV_per_magnetic_atom": -3.3}, {"order": "parallel spins", "energy_meV_per_magnetic_atom": 0}, {"order": "no moments", "energy_meV_per_magnetic_atom": 1665}]}, "ground_state": {"method": "r²SCAN+rVV10", "program": "dft", "energy_above_hull_meV_per_atom": 0}, "notes_on_the_results": {"notes": ["By their coarse meshes of k-points, the list's energies can be several meV off.", "Spins are opposed in 2/3 of the Tc–Tc pairs at 7.30 Å and in none at 10.32 Å. The spins form alternating (100) layers, 5.2 Å apart. With its spins parallel, the net moment is 3.00 μB per formula unit, which counts the spin outside the spheres too.", "This is the lowest state found from four collinear starts. The list's distances and energies, per Tc, are from rougher runs with fewer k-points, on the structure relaxed from parallel spins. With the full k-points, and relaxed only where that promised a gain, this state lies 4.3 meV per Tc below parallel spins. Relaxing this order promised next to no gain, so its structure is the one to which the parallel start relaxed. In the list, the state at +1665 is a metal."]}}